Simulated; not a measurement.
{"film": "amorphous In–Ga oxide (In:Ga = 3:1)", "defect": "an added N₂ molecule", "series": "N₂ molecules in amorphous In–Ga oxide (In:Ga = 3:1), from site to site", "method": "Plane-wave PAW DFT in our DFT code, at the one k-point (¼, ¼, ¼) and at the film's own fixed lattice. r²SCAN found the structures, with the middle of a smooth cutoff at 330 eV in the searches and then at 540 eV. HSE06, DD-PBE0 and HISS are single points at those structures, at 510 eV. DD-PBE0 has 1/ε∞ = 0.255 of exact exchange, by the film's calculated ε∞, and HISS is a double range-separated hybrid. An even number of electrons was relaxed without spin, and then tested for a lower magnetic state in r²SCAN, but not in the hybrids. \"HSE06, relaxed\" is no single point, but has each structure converged again in HSE06. At each charge DFT relaxed starting structures about the site. Where a first round of those gave a form of the wanted sort, with an even number of electrons, a learned potential proposed more. The lowest form of that sort was taken, which needn't be the lowest in the cell. Where hops were searched, it then settled, step by step, into any lower minimum that it reaches with its charge kept, either over less than 0.2 eV or, if that minimum is no hop away, by a way no higher than its lowest hop. The film wasn't annealed about it. Only whole, neutral N₂ was searched. The first starts lay within about 3.5 Å of the chosen O, and were followed wherever they relaxed to. No dispersion correction was added, which would lower a molecule's energy in the film. Its turning and rattling are treated as harmonic vibrations, which is crude in a wide void. A hop moves the defect by over 1.5 Å, or changes which anions are bonded to each other. It keeps its charge all the way, and in r²SCAN has a barrier back of at least 0.15 eV. Ways on which the charge leaves for a band weren't aimed at, and don't count. A hop may only cross the void that it's in, and leaving that can take several times as much, so the lowest doesn't show how mobile it is. It starts beside its cell's widest void, so the barriers to leaving that are probably higher than those between narrower places. A hop's barrier is r²SCAN's highest saddle over the start, with no zero-point energy or correction for images. Where it has several, those within 0.1 eV of that one were tested too, and some lower ones, as where its prefactor is large. Its rate adds the waiting time over any of them that lengthens the wait by a quarter or more in some method. An untested one may still be the slowest. A rate is along that one way, and counts no time in any minimum but the start. A hop's end may fall further. A single hop may be undone, so these aren't the activation energies of diffusion. Climbing-image nudged elastic bands (NEBs) ran towards the likeliest neighbouring minima. A saddle was sought at each hump, and any that converged was relaxed down both sides, until saddles, or NEBs with no hump, joined the two ends, or a few rounds had run. The lowest hops found are given, with each sort of end in turn. Rates are from harmonic transition-state theory with quantum modes and no thermal expansion, times Skodje and Truhlar's tunnelling factor for a parabolic barrier. A prefactor is one saddle's rate divided by exp(−barrier/kT), so it includes the zero-point energy, which the barrier leaves out. Every method's rate has r²SCAN's prefactor, in which any other mode within 15 cm⁻¹ of zero counts as 15. The modes are the whole cell's, at the lower cutoff. Structures and charges are r²SCAN's. A way that was still unjoined after a few rounds of NEBs was dropped, unless those put it under every joined hop, in which case more were run. In, Ga and Zn count as bonded to O, F or N within 2.65, 2.35 and 2.5 Å, and to Cl within 0.35 more. Two anions are bonded within 2.1 Å, or 2.3 with Cl. A metal's count of O leaves out an added O₂. Its bond to O is broken or made if it passes that length by 0.15 Å on both sides.", "film's_making": "The film is modelled by 8 cubic, periodic and stoichiometric cells of 180 atoms, with no surface and no hydrogen of their own. A learned potential cooled each from a melt, at 10 K/ps from 1,900 to 700 K, at no pressure. r²SCAN relaxed the cells to zero pressure, though a cube keeps a shear stress of about 1 GPa, and aged them: it put a vacancy (neutral, and +2) or a proton at each O, or a hydride beside each metal atom, relaxed, undid that and relaxed again, and kept any form that was over 0.04 eV lower with no O–O or metal–metal bond. A wider search can still find lower ones. A sputtered or ALD film isn't made so, and its structure may differ.", "known_errors": "At 14 sites of seven such defects in two compositions, r²SCAN's search was repeated with about twice the starts and paths. Two, of F and Cl in an O's place, found lower starts and hadn't ended. Of the others' 14 lowest barriers, eight stayed within 0.05 eV, and six fell, by 3 to 23%, so a lower hop is often missed. Converged again in cells four times as large, in r²SCAN at the lower cutoff, 13 barriers moved by 0.06 eV (root mean square; 4% of their mean), and one of them by about 20%. Another, which moves 26 atoms, didn't converge there. At the same structures, 94 r²SCAN barriers, none of them O₂'s, differed in VASP by 0.05 eV (root mean square; 4% of their mean), and the oxide ion's by 9%. Against the RPA at the same structures, 131 barriers of F, Cl, N₂ and the oxide ion differed by 8% in r²SCAN, 4% in HSE06, 5% in DD-PBE0 and 14% in HISS (root mean squares, over their mean of 1.3 eV). These defects' prefactors weren't tested, and nor was the harmonic approximation.", "lab_check": "We know of no measured barrier or rate that is surely this defect's, so these values are unchecked.", "cell": {"atoms": "In54 Ga18 O108", "side_Å": 13.25, "film's_density_g/cm³": 6.51}, "site": "cell 8, site 117, an O that was chosen beside its cell's widest void", "charges": [{"charge": "0", "start": {"it_is": "an N₂ molecule", "bonds": ["N–N at 1.092 Å"], "its_anions": [{"atom": "N", "its_metals_(and_how_many_O_each_has)": "In at 2.40 Å (5 O)", "Bader_charge_e": -0.08}, {"atom": "N", "its_metals_(and_how_many_O_each_has)": "none", "Bader_charge_e": 0.0}]}, "search": "12 relaxations at neighbouring places, 12 NEBs and 9 saddles, some of which may be the same", "hops": [{"hop": "N₂ moves to another place", "its_move_Å": 3.14, "saddles_on_the_way": 2, "at_the_highest": "a rearrangement on the way", "film's_change": {"furthest_move": "N by 3.17 Å", "move_over_0.5_Å": "2 N, 1 Ga, 7 O and 3 In", "bonds_broken": "4 In–O and 2 Ga–O", "bonds_made": "4 In–O and 2 Ga–O"}, "saddle": {"its_unstable_mode_moves_most": "Ga", "bonds": ["N–N at 1.100 Å"], "its_anions": [{"atom": "N", "its_metals_(and_how_many_O_each_has)": "In at 2.47 Å (6 O)", "Bader_charge_e": -0.1}, {"atom": "N", "its_metals_(and_how_many_O_each_has)": "none", "Bader_charge_e": -0.04}], "moving_O's_metals": "In at 2.13 Å (6 O), In at 2.14 Å (6 O), In at 2.15 Å (6 O)", "atoms_within_3.5_Å_of_the_moving_O_xyz": "O 0.00 0.00 0.00; In -1.51 0.98 1.15; In -0.04 -0.50 -2.08; In 1.10 1.84 -0.18; O 0.29 2.21 1.82; O -1.12 2.65 -0.36; O 2.87 0.43 0.14; Ga 2.46 -0.78 1.42; O 1.50 1.18 -2.24; N -0.46 -0.38 2.92; O -1.80 -1.61 -1.82; O 1.96 -1.63 -1.72; O -3.10 0.74 -0.33; O -2.63 -0.75 1.87; In -3.05 -1.38 -0.24", "imaginary_wavenumber_cm⁻¹": 71}, "end": {"it_is": "an N₂ molecule", "bonds": ["N–N at 1.102 Å"], "its_anions": [{"atom": "N", "its_metals_(and_how_many_O_each_has)": "In at 2.58 Å (6 O), In at 2.62 Å (5 O)", "Bader_charge_e": -0.11}, {"atom": "N", "its_metals_(and_how_many_O_each_has)": "In at 2.46 Å (5 O)", "Bader_charge_e": -0.07}]}, "end_over_the_start_eV": {"r²SCAN": 1.49, "HSE06": 1.42, "DD-PBE0": 1.41, "HISS": 1.32, "HSE06, relaxed": 1.38}, "barrier_eV": {"r²SCAN": 2.0, "HSE06": 1.9, "DD-PBE0": 1.89, "HISS": 1.79, "HSE06, relaxed": 1.92}, "barrier's_range_across_methods": {"eV": 0.21, "percent_of_their_mean": 11}, "zero-point_change_eV": 0.06, "rates": {"100 °C": {"prefactor_THz": 0.12, "log10_of_the_rate_per_second": {"r²SCAN": -16.0, "HSE06": -14.5, "DD-PBE0": -14.5, "HISS": -13.1, "HSE06, relaxed": -14.9}, "range_in_decades": 2.8}, "250 °C": {"prefactor_THz": 0.15, "log10_of_the_rate_per_second": {"r²SCAN": -8.1, "HSE06": -7.1, "DD-PBE0": -7.1, "HISS": -6.1, "HSE06, relaxed": -7.4}, "range_in_decades": 2.0}, "400 °C": {"prefactor_THz": 0.17, "log10_of_the_rate_per_second": {"r²SCAN": -3.8, "HSE06": -3.0, "DD-PBE0": -2.9, "HISS": -2.2, "HSE06, relaxed": -3.2}, "range_in_decades": 1.6}}, "notes": ["Much of the cell rearranges on the way, so its barrier and prefactor may depend strongly on the cell's size."]}], "barriers_of_the_other_hops_that_were_found,_in_r²SCAN_at_the_lower_cutoff_eV": [2.94]}], "note_on_the_runs": "A run of rough relaxations has up to four, with the time of all and the steps of the longest.", "run_times": ["rough r²SCAN relaxations of a search, in our DFT code, 3 runs (182 atoms): 592 to 1,713 s each on 4 vCPUs (AMD EPYC, Intel Xeon).", "rough r²SCAN bands, with their saddles and descents, in our DFT code, 12 runs (182 atoms): 222 to 4,183 s each on 4 vCPUs (AMD EPYC, AMD EPYC 9755, Intel Xeon).", "r²SCAN saddle search and single point, in our DFT code (182 atoms): 418 s on 8 vCPUs (AMD EPYC 9755).", "single points in HSE06, DD-PBE0, HISS, with the search for lower states, in our DFT code, 2 runs (182 atoms): 42 to 43 s each on one H100.", "HSE06 saddle search and single point, in our DFT code (182 atoms): 38 s on one H100.", "r²SCAN relaxation and single point, in our DFT code (182 atoms): 392 s on 8 vCPUs (AMD EPYC 9755).", "HSE06 relaxation and single point, in our DFT code (182 atoms): 27 s on one H100.", "the whole cell's rough r²SCAN force constants, by finite differences, in our DFT code, 2 runs (182 atoms): 17,224 to 28,465 s each on 4 vCPUs (AMD EPYC, Intel Xeon).", "the whole cell's rough r²SCAN force constants, by finite differences, in our DFT code (182 atoms): 249 s on one H100.", "single points in r²SCAN, HSE06, DD-PBE0, HISS, with the search for lower states, in our DFT code, 2 runs (182 atoms): 57 to 59 s each on one H100."]}